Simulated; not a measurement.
{"formula": "Ti2Fe3Al", "space_group": "P6_3/mmc", "property": "magnetic ground state among collinear orders", "method": {"name": "r²SCAN", "program": "dft", "known_error": "On metals of V to Ni other than oxides and halides in our tests, it told rightly whether a magnet has a net moment or is an antiferromagnet in 82 of 96, made strong magnets' net moments 14% too large on average, and gave moments to 13 of 22 that have no magnetic order. Its competing phases and elements may have used any of our builds. Put on one zero, their energies agreed within 0.13 meV per atom in nine of ten, but about one magnetic run in fifty ended in another state."}, "notes": ["The moments are spins alone, and a site's is that within a sphere whose radius is about 0.4 of its atom's shortest bond.", "The polarisation is averaged over about 0.1 eV.", "Moments that are too large can reverse the polarisation's sign, as they do in iron.", "In our tests r²SCAN made most magnetic metals' net moments too large, a few by over half. A weak moment can be several times too large, and even a large one may not be real."], "caution": "Some of these results are doubtful; see the notes after them.", "values": {"magnetic_order": "ferrimagnetic", "kind_of_order_is_decided_in_this_method": true, "net_moment_μB_per_formula_unit": 3.53, "magnetisation_T": 0.51, "site_moments_μB": {"Ti": -0.99, "Fe": 2.18, "Al": -0.07}, "spin_polarisation_at_fermi_level_percent": 24, "list_of_orders": [{"order": "the ground state's order (spins opposed in none of the Fe–Fe pairs at 2.35 Å, none at 2.50 Å, all of the Fe–Ti pairs at 2.84 Å and all at 2.86 Å)", "energy_meV_per_magnetic_atom": 0}, {"order": "spins opposed in none of the Fe–Fe pairs at 2.35 Å, none at 2.50 Å, all of the Fe–Ti pairs at 2.84 Å and none at 2.86 Å (0.4 μB on Ti)", "energy_meV_per_magnetic_atom": 70}, {"order": "spins opposed in none of the Fe–Fe pairs at 2.35 Å and 2/3 at 2.50 Å (0.1 μB on Ti)", "energy_meV_per_magnetic_atom": 189}]}, "structure": {"cell": {"a": 4.842, "c": 7.991}, "sites": [["Ti", "4f", "1/3", "2/3", 0.0652], ["Fe", "6h", 0.8281, 0.6562, 0.25], ["Al", "2a", 0, 0, 0]], "relaxed_in": "r²SCAN", "starting_structure": "a guess, made by putting other elements into another crystal's structure, and relaxing or resizing it with learned potentials"}, "ground_state": {"method": "r²SCAN", "program": "dft", "energy_above_hull_meV_per_atom": 0}, "notes_on_the_results": {"notes": ["By their coarse meshes of k-points, the list's energies can be several meV off.", "This is the lowest state found from 70 collinear starts. The list's distances and energies, per Fe, are from rougher runs with fewer k-points, on the structure relaxed from parallel spins. Some spins of a parallel start turned over by themselves, so there is no relaxed parallel state to compare with. The list leaves out further states, from +200 up."]}}